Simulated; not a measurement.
{"formula": "FrSb", "space_group": "P2_12_12_1", "property": "orbital make-up of the electronic states", "method": {"name": "r²SCAN+rVV10, with Löwdin's projections of the states", "program": "our DFT code", "known_error": "In our tests on 61 crystals, our DFT code and VASP agreed within 0.05 eV on a centre and 1 point on a share nine times in ten, but another choice of orbitals often changes a share by 10 to 60% of itself, and typically moves a centre by 0.1 eV, or by 0.3 for an early metal's d and 0.7 for a metal's p."}, "notes": ["Our DFT code projects the states on free atoms' orbitals, made orthogonal by Löwdin's method, and our own script averages over energy, so counts and shares are approximate.", "A shell's centre is the mean energy of the middle 80% of its filled states, over all its element's atoms, and its marks are the means around their 10% and 90% points. Its count includes its share of the bonds, so a formally empty shell has one too.", "Energies are from the valence-band top, and states are counted down to −17 eV. A shell may have gaps between its marks, so its centre is a mean and needn't be a level. Weight in a distant band can pull a mark far out, and the centre too.", "The shares of the highest filled and the lowest empty state are means over any states that are degenerate with them. Those within 0.3 eV can differ, since a flatter band nearby can outweigh that state.", "The rest of the states lies in shells that aren't named, such as most elements' outer s, or in no orbital, as between the atoms. Most metals' empty p shells aren't projected on, so their neighbours' counts and shares take in part of that weight.", "These states are calculated without spin–orbit coupling, which would split Sb 5p.", "The remaining notes are on the crystal's structure and ground state.", "Nearly all the compounds of Fr from which the hull is built are copies of like elements' compounds, so a missing competing phase is likelier than usual.", "Without spin–orbit coupling, a narrow gap in r²SCAN+rVV10 of a compound of Sb, Te, Hg or Tl can be too wide as well as too narrow."], "structure": {"cell": {"a": 7.416, "b": 7.763, "c": 13.451}, "sites": [["Fr", "4a", 0.098, 0.11, 0.416], ["Fr", "4a", 0.1703, 0.3225, 0.7765], ["Sb", "4a", 0.0969, 0.568, 0.5264], ["Sb", "4a", 0.1727, 0.178, 0.1139]], "relaxed_in": "r²SCAN+rVV10", "starting_structure": "a guess, made by putting other elements into another crystal's structure, with its cell estimated from like compounds, by learned potentials and a fit to DFT's volumes"}, "values": {"filled_shells": {"Sb 5s": {"electrons_per_atom": 1.8, "centre_eV": -8.69, "lower_mark_eV": -10.7, "upper_mark_eV": -5.6}, "Sb 5p": {"electrons_per_atom": 3.8, "centre_eV": -1.79, "lower_mark_eV": -5.5, "upper_mark_eV": -0.4}}, "shares_within_0.3_eV_of_the_valence_band_top_percent": {"Sb 5p": 88, "Sb 5s": 1, "the rest": 10}, "shares_within_0.3_eV_of_the_conduction_band_bottom_percent": {"Sb 5p": 51, "Sb 5s": 12, "the rest": 37}, "shares_of_the_highest_filled_state_percent": {"Sb 5p": 88, "Sb 5s": 1, "the rest": 12}, "shares_of_the_lowest_empty_state_percent": {"Sb 5p": 50, "Sb 5s": 13, "the rest": 38}}, "ground_state": {"method": "r²SCAN+rVV10", "program": "our DFT code", "energy_above_hull_meV_per_atom": 0, "magnetic_order": "none"}, "run_times": {"this_property": ["Our DFT code, r²SCAN+rVV10 single point with density of states (16 atoms, 48 k-points, 280-point k-mesh for the density of states): 3.7 min on 16 vCPUs (Intel Xeon)."]}}